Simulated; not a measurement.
{"material": "I-42d AgAlTe₂(110) on P6₃/mmc MoSe₂(0001)", "family": "junctions of semiconductors and insulators", "design": {"substrate": "MoSe2", "film": "AgAlTe2", "fit": 1}, "method": "One abrupt interface between two stoichiometric slabs in vacuum, at 0 K, with the film strained to the substrate. Indices are on the axes of each space group's standard setting. Each crystal was relaxed beforehand in r²SCAN+rVV10 in VASP. The learned potential PET-MAD ranked its faces and endings, and with D3 chose the arrangement, and but for magnetic metals and some other magnets set the film's thinning and inner displacements and each slab's far face, which DFT holds as they are. r²SCAN+rVV10 in our DFT code (PAW, 480 eV, dipole correction) relaxed up to 6 Å on each side of the interface, and the same atoms of each slab alone, for up to three pairs of endings. The values are those of the pair with the highest work of separation less the cost of its two cuts, which is the potential's less what the bare slabs gain in DFT. Band edges are those of the unstrained bulk crystals in HSE06, plus any spin–orbit shift from r²SCAN in VASP, lined up by the atoms' potentials in each slab's middle, and followed to the interface along any field there.", "check_against_measurements": {"summary": "The valence offsets were compared with published measurements on 103 pairs, whatever face was measured, and the conduction offsets on 40, many of them derived from measured gaps. They were 0.91 and 0.93 eV off (root mean square). Half of the valence offsets were within 0.38 eV, but 19 missed by over 1 eV, and the worst by 3.9 eV. Sorted afterwards, those with a face that is said to be made neutral by a partly filled plane, or with a warning of a field, did no better than predicting no change, and those with a gap of over 6 eV were about 1.2 eV off. The work and the dipole are unchecked. About a fifth of the library was added after this comparison: most of its magnets, ordered alloys and semimetals, every crystal of over 24 atoms, and those with Pr, Nd or a noble gas.", "properties": {"valence offset": {"bar": "missed, with a mean error in a change of 0.92 eV, against a bar of 0.35 and 1.76 for predicting no change", "least_change_taken_as_resolved": "0.95 eV"}, "conduction offset": {"bar": "missed, with a mean error in a change of 0.70 eV, against a bar of 0.35 and 1.42 for predicting no change", "least_change_taken_as_resolved": "0.95 eV"}}}, "known_limit": "Our DFT code often warns that a k-mesh, which is shifted off Γ, lacks the crystal's symmetry. For 107 bulk crystals with that warning, the HSE06 gaps were within 0.1 eV of VASP's. Its effect on the slabs is untested.", "warnings": ["Nothing tests how far the two crystals would react in time, or whether this interface could be grown. Other faces, endings or oxygen contents can give very different values."], "substrate": {"formula": "MoSe2", "space_group": "P6_3/mmc", "lattice_lengths_A": [3.31, 3.31, 13.126], "face": "(0001)", "cells_in_the_ending": 1, "outer_planes_before_relaxing": "Se, Mo at 1.7 Å", "on_the_relaxed_bare_face": "each element's outermost atom lies at a depth of 0.0 Å for Se and 1.7 Å for Mo", "hse06_gap_eV": 1.4, "r2scan_rvv10_gap_without_spin_orbit_coupling_eV": 1.0, "spin_orbit_coupling_included": true, "bare_ionisation_energy_eV": 5.4, "bare_electron_affinity_eV": 4.0}, "film": {"formula": "AgAlTe2", "space_group": "I-42d", "lattice_lengths_A": [6.338, 6.338, 12.03], "face": "(110)", "cells_in_the_ending": 1, "outer_planes_before_relaxing": "AgAlTe₂, AgAlTe₂ at 2.3 Å", "on_the_relaxed_bare_face": "each element's outermost atom lies at a depth of 0.0 Å for Te, 1.3 Å for Al and 1.4 Å for Ag", "note": "The lattice lengths are the unstrained crystal's, and the bare levels the strained film's.", "hse06_gap_eV": 1.96, "r2scan_rvv10_gap_without_spin_orbit_coupling_eV": 1.71, "spin_orbit_coupling_included": true, "bare_ionisation_energy_eV": 5.46, "bare_electron_affinity_eV": 3.5}, "fit": "2 cells of AgAlTe₂(110) on 11 of MoSe₂(0001), with [1-10] along [5-4-10], in 104.4 Å² and 204 atoms; the film is strained by +1.1% and −4.3% in the plane and +1.5% along its normal", "values": {"valence_offset_eV": -0.15, "conduction_offset_eV": 0.41, "work_of_separation_J_per_m2": 0.21, "shortest_distance_across_A": 3.48, "interface_dipole_eV": -0.09, "alignment": "straddling (type I), with the lower conduction edge in MoSe₂ and the higher valence edge in MoSe₂"}, "standard_errors": {}, "definitions": {"valence_offset_eV": "The film's valence edge less the substrate's.", "conduction_offset_eV": "The film's conduction edge less the substrate's.", "work_of_separation_J_per_m2": "The energy to part the interface into two relaxed slabs, with the film still strained.", "shortest_distance_across_A": "The shortest distance between an atom of the substrate and one of the film.", "interface_dipole_eV": "How far joining raises the film's levels against the substrate's, from where a common vacuum level puts them."}, "search": ["the learned potential PET-MAD, with D3's dispersion, relaxed 32 placings, and has a work of separation of 0.23 J/m² for this one", "MoSe₂ ends, before relaxing and in one cell of its face, in Se, Mo at 1.7 Å", "AgAlTe₂ ends, before relaxing and in one cell of its face, in AgAlTe₂, AgAlTe₂ at 2.3 Å"], "other_endings": [], "bonding": "shortest distance across 3.48 Å (Te–Se, the film's atom first); contacts within 1.17 times their covalent radii and 0.7 Å of both atoms' shortest: none", "structure": {"cell_A": [[-1.655, 8.6, 0.0], [-11.585, -2.867, 0.0], [0.0, 0.0, 60.48]], "symbols": "Se Mo Se Se Mo Se Se Mo Se Se Mo Se Se Mo Se Se Mo Se Se Mo Se Se Mo Se Se Mo Se Se Mo Se Se Mo Se Se Mo Se Se Mo Se Se Mo Se Se Mo Se Se Mo Se Se Mo Se Se Mo Se Se Mo Se Se Mo Se Se Mo Se Se Mo Se Se Mo Se Se Mo Se Se Mo Se Se Mo Se Se Mo Se Se Mo Se Se Mo Se Se Mo Se Se Mo Se Se Mo Se Se Mo Se Se Mo Se Se Mo Se Se Mo Se Se Mo Se Se Mo Se Se Mo Se Se Mo Se Se Mo Se Se Mo Se Se Mo Se Se Mo Se Te Ag Al Te Te Ag Al Te Te Ag Al Te Te Ag Al Te Te Ag Al Te Te Ag Al Te Te Ag Al Te Te Ag Al Te Te Ag Al Te Te Ag Al Te Te Ag Al Te Te Ag Al Te Te Ag Al Te Te Ag Al Te Te Ag Al Te Te Ag Al Te Te Ag Al Te Te Ag Al Te", "substrate_atoms": 132, "positions_from_the_learned_potential_A": [[-8.27, 0.96, 7.45], [-9.93, 1.91, 9.11], [-8.27, 0.95, 10.75], [-9.93, 1.91, 14.04], [-8.27, 0.96, 15.7], [-9.93, 1.91, 17.36], [-8.27, 0.96, 20.6], [-9.93, 1.91, 22.26], [-8.27, 0.96, 23.92], [-9.92, 1.92, 27.22], [-8.27, 0.96, 28.87], [-9.92, 1.91, 30.52], [-9.93, 3.82, 7.45], [-11.58, 4.78, 9.11], [-9.93, 3.82, 10.75], [-11.58, 4.78, 14.04], [-9.93, 3.82, 15.7], [-11.58, 4.78, 17.36], [-9.93, 3.82, 20.6], [-11.58, 4.78, 22.26], [-9.93, 3.82, 23.92], [-11.58, 4.78, 27.22], [-9.93, 3.83, 28.87], [-11.59, 4.8, 30.51], [-4.96, 0.96, 7.45], [-6.62, 1.91, 9.11], [-4.96, 0.95, 10.75], [-6.62, 1.91, 14.04], [-4.96, 0.96, 15.7], [-6.62, 1.91, 17.36], [-4.96, 0.96, 20.6], [-6.62, 1.91, 22.26], [-4.96, 0.96, 23.92], [-6.62, 1.92, 27.22], [-4.96, 0.96, 28.87], [-6.62, 1.91, 30.53], [-6.62, 3.82, 7.45], [-8.27, 4.78, 9.11], [-6.62, 3.82, 10.75], [-8.27, 4.78, 14.04], [-6.62, 3.82, 15.7], [-8.27, 4.78, 17.36], [-6.62, 3.82, 20.6], [-8.27, 4.78, 22.26], [-6.62, 3.82, 23.92], [-8.28, 4.77, 27.22], [-6.62, 3.82, 28.87], [-8.28, 4.78, 30.53], [-8.27, 6.69, 7.45], [-8.27, -0.96, 9.11], [-8.27, 6.69, 10.75], [-8.27, -0.96, 14.04], [-8.27, 6.69, 15.7], [-8.27, -0.96, 17.36], [-8.27, 6.69, 20.6], [-8.27, -0.96, 22.26], [-8.27, 6.69, 23.92], [-8.27, -0.95, 27.21], [-8.28, 6.68, 28.86], [-8.27, -0.95, 30.53], [-1.65, 0.96, 7.45], [-3.31, 1.91, 9.11], [-1.65, 0.95, 10.75], [-3.31, 1.91, 14.04], [-1.66, 0.96, 15.7], [-3.31, 1.91, 17.36], [-1.66, 0.96, 20.6], [-3.31, 1.91, 22.26], [-1.66, 0.96, 23.92], [-3.31, 1.91, 27.22], [-1.66, 0.96, 28.87], [-3.31, 1.92, 30.52], [-3.31, 3.82, 7.45], [-4.96, 4.78, 9.11], [-3.31, 3.82, 10.75], [-4.96, 4.78, 14.04], [-3.31, 3.82, 15.7], [-4.96, 4.78, 17.36], [-3.31, 3.82, 20.6], [-4.96, 4.78, 22.26], [-3.31, 3.82, 23.92], [-4.97, 4.78, 27.21], [-3.31, 3.82, 28.86], [-4.96, 4.78, 30.52], [-4.96, 6.69, 7.45], [-4.96, -0.96, 9.11], [-4.96, 6.69, 10.75], [-4.96, -0.96, 14.04], [-4.96, 6.69, 15.7], [-4.96, -0.96, 17.36], [-4.96, 6.69, 20.6], [-4.96, -0.96, 22.26], [-4.96, 6.69, 23.92], [-4.96, -0.95, 27.22], [-4.95, 6.69, 28.86], [-4.96, -0.97, 30.5], [-9.93, -1.91, 7.45], [-11.58, -0.96, 9.11], [-9.93, -1.91, 10.75], [-11.58, -0.96, 14.04], [-9.93, -1.91, 15.7], [-11.58, -0.96, 17.36], [-9.93, -1.91, 20.6], [-11.58, -0.96, 22.26], [-9.93, -1.91, 23.92], [-11.59, -0.95, 27.21], [-9.93, -1.9, 28.86], [-11.58, -0.94, 30.51], [-11.58, 0.96, 7.45], [-1.65, 4.78, 9.11], [-11.58, 0.95, 10.75], [-1.66, 4.78, 14.04], [-11.58, 0.96, 15.7], [-1.66, 4.78, 17.36], [-11.58, 0.96, 20.6], [-1.66, 4.78, 22.26], [-11.58, 0.96, 23.92], [-1.65, 4.79, 27.21], [-11.58, 0.96, 28.86], [-1.66, 4.78, 30.52], [-1.65, 6.69, 7.45], [-3.31, 7.64, 9.11], [-1.65, 6.69, 10.75], [-3.31, 7.64, 14.04], [-1.66, 6.69, 15.7], [-3.31, 7.64, 17.36], [-1.66, 6.69, 20.6], [-3.31, 7.64, 22.26], [-1.66, 6.69, 23.92], [-3.31, 7.65, 27.21], [-1.66, 6.7, 28.87], [-3.31, 7.65, 30.53], [-5.61, 4.35, 53.03], [-4.94, 6.61, 51.73], [-4.28, 2.69, 51.7], [-4.89, 0.25, 52.34], [-2.16, 3.0, 50.22], [-6.51, 4.07, 50.43], [-1.23, 5.47, 50.15], [-7.97, 1.62, 49.97], [-4.75, 0.1, 47.97], [-3.64, 2.62, 47.9], [-4.49, 6.96, 47.87], [-5.59, 4.57, 47.79], [-8.07, 1.71, 45.71], [-1.16, 5.49, 45.59], [-6.97, 4.09, 45.62], [-2.26, 2.97, 45.52], [-5.57, 4.4, 43.43], [-4.47, 6.92, 43.35], [-3.66, 2.66, 43.33], [-4.76, 0.27, 43.24], [-2.28, 3.14, 41.16], [-6.95, 4.06, 41.05], [-1.18, 5.52, 41.07], [-8.05, 1.54, 40.97], [-4.74, 0.09, 38.86], [-3.64, 2.63, 38.8], [-4.49, 6.92, 38.8], [-5.63, 4.57, 38.67], [-7.99, 1.68, 36.7], [-12.36, 2.89, 36.23], [-7.1, 4.15, 36.52], [-2.25, 3.17, 36.44], [-5.82, 4.3, 34.26], [-5.06, 6.88, 34.93], [-4.21, 2.4, 34.94], [-4.76, 0.3, 33.71], [-10.57, -1.39, 53.03], [-9.91, 0.87, 51.73], [-10.9, 5.55, 51.7], [-11.51, 3.11, 52.34], [-8.78, 5.87, 50.22], [-11.48, -1.67, 50.43], [-6.19, -0.26, 50.15], [-3.01, 7.35, 49.97], [-11.37, 2.97, 47.97], [-10.26, 5.49, 47.9], [-9.46, 1.22, 47.87], [-10.55, -1.16, 47.79], [-3.11, 7.44, 45.71], [-6.13, -0.24, 45.59], [-0.35, 1.22, 45.62], [-8.88, 5.83, 45.52], [-10.54, -1.33, 43.43], [-9.43, 1.19, 43.35], [-10.28, 5.52, 43.33], [-11.38, 3.14, 43.24], [-8.9, 6.01, 41.16], [-0.33, 1.19, 41.05], [-6.14, -0.21, 41.07], [-3.09, 7.27, 40.97], [-11.36, 2.96, 38.86], [-10.27, 5.51, 38.81], [-9.46, 1.2, 38.8], [-10.6, -1.16, 38.67], [-3.03, 7.4, 36.69], [-5.75, 0.02, 36.24], [-0.48, 1.27, 36.51], [-8.9, 6.03, 36.43], [-10.77, -1.51, 34.25], [-10.0, 1.06, 34.95], [-10.83, 5.18, 34.94], [-11.34, 3.06, 33.71]], "relaxed_positions_A": [[-8.27, 0.96, 7.45], [-9.93, 1.91, 9.11], [-8.27, 0.95, 10.75], [-9.93, 1.91, 14.04], [-8.27, 0.96, 15.7], [-9.93, 1.91, 17.36], [-8.27, 0.96, 20.6], [-9.93, 1.91, 22.26], [-8.27, 0.96, 23.92], [-9.92, 1.92, 27.19], [-8.27, 0.96, 28.84], [-9.92, 1.91, 30.5], [-9.93, 3.82, 7.45], [-11.58, 4.78, 9.11], [-9.93, 3.82, 10.75], [-11.58, 4.78, 14.04], [-9.93, 3.82, 15.7], [-11.58, 4.78, 17.36], [-9.93, 3.82, 20.6], [-11.58, 4.78, 22.26], [-9.93, 3.82, 23.92], [-11.58, 4.78, 27.19], [-9.93, 3.83, 28.85], [-11.58, 4.8, 30.49], [-4.96, 0.96, 7.45], [-6.62, 1.91, 9.11], [-4.96, 0.95, 10.75], [-6.62, 1.91, 14.04], [-4.96, 0.96, 15.7], [-6.62, 1.91, 17.36], [-4.96, 0.96, 20.6], [-6.62, 1.91, 22.26], [-4.96, 0.96, 23.92], [-6.61, 1.92, 27.19], [-4.96, 0.96, 28.85], [-6.62, 1.92, 30.51], [-6.62, 3.82, 7.45], [-8.27, 4.78, 9.11], [-6.62, 3.82, 10.75], [-8.27, 4.78, 14.04], [-6.62, 3.82, 15.7], [-8.27, 4.78, 17.36], [-6.62, 3.82, 20.6], [-8.27, 4.78, 22.26], [-6.62, 3.82, 23.92], [-8.27, 4.77, 27.19], [-6.62, 3.83, 28.85], [-8.27, 4.78, 30.51], [-8.27, 6.69, 7.45], [-8.27, -0.96, 9.11], [-8.27, 6.69, 10.75], [-8.27, -0.96, 14.04], [-8.27, 6.69, 15.7], [-8.27, -0.96, 17.36], [-8.27, 6.69, 20.6], [-8.27, -0.96, 22.26], [-8.27, 6.69, 23.92], [-8.27, -0.95, 27.18], [-8.28, 6.69, 28.84], [-8.27, -0.95, 30.5], [-1.65, 0.96, 7.45], [-3.31, 1.91, 9.11], [-1.65, 0.95, 10.75], [-3.31, 1.91, 14.04], [-1.66, 0.96, 15.7], [-3.31, 1.91, 17.36], [-1.66, 0.96, 20.6], [-3.31, 1.91, 22.26], [-1.66, 0.96, 23.92], [-3.31, 1.91, 27.19], [-1.65, 0.96, 28.85], [-3.3, 1.92, 30.5], [-3.31, 3.82, 7.45], [-4.96, 4.78, 9.11], [-3.31, 3.82, 10.75], [-4.96, 4.78, 14.04], [-3.31, 3.82, 15.7], [-4.96, 4.78, 17.36], [-3.31, 3.82, 20.6], [-4.96, 4.78, 22.26], [-3.31, 3.82, 23.92], [-4.96, 4.78, 27.18], [-3.31, 3.82, 28.84], [-4.96, 4.78, 30.5], [-4.96, 6.69, 7.45], [-4.96, -0.96, 9.11], [-4.96, 6.69, 10.75], [-4.96, -0.96, 14.04], [-4.96, 6.69, 15.7], [-4.96, -0.96, 17.36], [-4.96, 6.69, 20.6], [-4.96, -0.96, 22.26], [-4.96, 6.69, 23.92], [-4.96, -0.95, 27.19], [-4.96, 6.69, 28.84], [-4.96, -0.97, 30.48], [-9.93, -1.91, 7.45], [-11.58, -0.96, 9.11], [-9.93, -1.91, 10.75], [-11.58, -0.96, 14.04], [-9.93, -1.91, 15.7], [-11.58, -0.96, 17.36], [-9.93, -1.91, 20.6], [-11.58, -0.96, 22.26], [-9.93, -1.91, 23.92], [-11.59, -0.95, 27.18], [-9.93, -1.9, 28.84], [-11.58, -0.94, 30.49], [-11.58, 0.96, 7.45], [-1.65, 4.78, 9.11], [-11.58, 0.95, 10.75], [-1.66, 4.78, 14.04], [-11.58, 0.96, 15.7], [-1.66, 4.78, 17.36], [-11.58, 0.96, 20.6], [-1.66, 4.78, 22.26], [-11.58, 0.96, 23.92], [-1.65, 4.79, 27.18], [-11.58, 0.96, 28.84], [-1.66, 4.78, 30.5], [-1.65, 6.69, 7.45], [-3.31, 7.64, 9.11], [-1.65, 6.69, 10.75], [-3.31, 7.64, 14.04], [-1.66, 6.69, 15.7], [-3.31, 7.64, 17.36], [-1.66, 6.69, 20.6], [-3.31, 7.64, 22.26], [-1.66, 6.69, 23.92], [-3.3, 7.65, 27.19], [-1.65, 6.69, 28.85], [-3.31, 7.65, 30.51], [-5.62, 4.35, 53.04], [-4.95, 6.61, 51.73], [-4.3, 2.69, 51.7], [-4.91, 0.25, 52.35], [-2.18, 3.01, 50.23], [-6.53, 4.07, 50.44], [-1.24, 5.47, 50.16], [-7.99, 1.62, 49.98], [-4.76, 0.11, 47.98], [-3.65, 2.63, 47.9], [-4.5, 6.96, 47.88], [-5.6, 4.58, 47.8], [-8.08, 1.71, 45.71], [-1.17, 5.5, 45.6], [-6.98, 4.09, 45.63], [-2.27, 2.97, 45.53], [-5.58, 4.41, 43.43], [-4.48, 6.93, 43.36], [-3.68, 2.66, 43.34], [-4.77, 0.28, 43.25], [-2.29, 3.15, 41.17], [-6.97, 4.06, 41.06], [-1.19, 5.53, 41.08], [-8.06, 1.54, 40.98], [-4.75, 0.09, 38.86], [-3.65, 2.62, 38.8], [-4.49, 6.93, 38.8], [-5.62, 4.56, 38.68], [-7.99, 1.67, 36.69], [-12.38, 2.86, 36.23], [-7.09, 4.15, 36.52], [-2.25, 3.18, 36.45], [-5.81, 4.31, 34.25], [-5.06, 6.89, 34.92], [-4.19, 2.41, 34.93], [-4.76, 0.29, 33.71], [-10.58, -1.38, 53.04], [-9.92, 0.88, 51.73], [-10.92, 5.56, 51.7], [-11.53, 3.12, 52.35], [-8.8, 5.88, 50.23], [-11.49, -1.66, 50.44], [-6.2, -0.26, 50.16], [-3.02, 7.36, 49.98], [-11.38, 2.97, 47.98], [-10.27, 5.5, 47.9], [-9.47, 1.23, 47.88], [-10.56, -1.16, 47.8], [-3.12, 7.45, 45.71], [-6.14, -0.23, 45.6], [-0.36, 1.23, 45.63], [-8.89, 5.84, 45.53], [-10.55, -1.33, 43.43], [-9.45, 1.2, 43.36], [-10.3, 5.53, 43.34], [-11.39, 3.14, 43.25], [-8.91, 6.01, 41.17], [-0.35, 1.2, 41.06], [-6.16, -0.21, 41.08], [-3.1, 7.27, 40.98], [-11.37, 2.96, 38.86], [-10.27, 5.49, 38.8], [-9.46, 1.2, 38.8], [-10.59, -1.16, 38.68], [-3.04, 7.41, 36.68], [-5.77, -0.02, 36.24], [-0.46, 1.27, 36.52], [-8.89, 6.03, 36.44], [-10.76, -1.48, 34.24], [-10.0, 1.08, 34.93], [-10.82, 5.19, 34.93], [-11.36, 3.07, 33.7]], "largest_force_eV_per_A": 0.025}, "run_times": ["structure search with the learned potential PET-MAD and D3 (204 atoms): 381 s on 16 vCPUs (AMD EPYC).", "r²SCAN+rVV10 potentials and edges of a bulk crystal in our DFT code, 2 runs (6 to 8 atoms): 5 s each on 16 vCPUs (AMD EPYC).", "HSE06 band edges of a bulk crystal in our DFT code, 2 runs (6 to 8 atoms): 9 to 17 s each on 16 vCPUs (AMD EPYC).", "r²SCAN+rVV10 relaxation of a slab in our DFT code, 3 runs (72 to 204 atoms): 107 to 477 s each on 16 vCPUs (AMD EPYC).", "r²SCAN+rVV10 single point of a slab in our DFT code, 3 runs (72 to 204 atoms): 82 to 570 s each on 16 vCPUs (AMD EPYC)."]}